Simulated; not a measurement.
{"property": "nucleation of a metal on a surface: a small cluster, flat against heaped", "metal": "Re", "atoms": 6, "substrate": "Cu(100)", "series": ["Re clusters on Cu(100), by the number of atoms", "Clusters of 6 atoms on Cu(100), by the metal", "Clusters of 6 Re atoms, by the substrate"], "slab": "The slab was cut from the bulk crystal, and its lowest 32 atoms are held. Its cell has 80 atoms.", "method": "Plane-wave PAW DFT, with a dipole correction, a 3×3 k-mesh and 0.15 eV of Gaussian smearing, from which the energies are extrapolated to none. r²SCAN+rVV10 (cutoff 450 eV) chose the structures. RPBE (420 eV) and PBEsol (420 eV) relaxed those again wherever they give a value, with no wider search. Each of these has its own lattice constant. In the DFT code each final energy had a search for lower electronic states with collinear spins, which doesn't try every magnetic order. There is no spin–orbit, zero-point or thermal term, and no vibrations were calculated. The free atom is in each method's lowest state, which needn't be the real atom's.", "search": "The learned potentials PET-MAD-S v1.6.0 and PET-OMat-S v1.0.0 (with D3) relaxed 200 random, grown and altered starts, and any that split or came within 4.3 Å of its periodic image was dropped. r²SCAN+rVV10 at 450 eV on a 2×2 k-mesh shifted off Γ began to relax 16 of their low structures, and went on with 6, of which 2 had the full settings. A potential also chose some of the relaxations' steps, but every structure here ends on DFT's own forces (at most 0.06 eV/Å, or 0.08 in the other relaxed methods).", "definitions": "A cluster is heaped if an atom sits on top of others, or stands over 1.2 Å above one and clearly further from the slab, so an upright one counts. Any other is called flat, and can be tilted, puckered or even three-dimensional. Either may be a saddle. One under which a bond of the slab has parted counts apart, as reacted. Reactions, alloying and defects weren't searched for. But for their difference, the energies are of the lower of flat and heaped, and a positive binding is a gain.", "known_errors": "This method missed our own marks against measurements. In r²SCAN+rVV10, dimers' binding on metals had a median error of 47% (0.09 eV; always guessing the measured median gives 34%), too strong in 6 of 14, with the right sign in 10 of 11 changes over 0.1 eV. Lone atoms' binding, nearly all on metals, had a median error of 26% (0.53 eV; always guessing the measured median gives 15%), too strong in 21 of 26, with the right sign in 48 of 62 changes over 0.1 eV. Whether the flat cluster of six is the lower gave the observed wetting in 50 of 59 pairs, and wrongly said 'wets' in 9 and 'does not wet' in 0, while guessing that metals alone are wetted gets 50. No nitride, silica or passivated face was among these. A search of twice the effort from another seed, on 25 random pairs of this sort, ended over 0.1 eV lower for 8 of 129 structures and as much higher for 1 (by at most 1.2 eV, or 11% of that one's binding against free atoms). It found 6 forms that the first hadn't, and missed 3. With a denser mesh (and a metal one layer thicker) or a wider sheet, the binding per atom of 12 clusters of four against free atoms moved by at most 0.09 eV (2%). Heaped less flat moved by at most 0.11 eV (10% of its mean size), but for one case whose new search missed the lowest heap, by 2.0 eV.", "energies_eV": {"heaped less flat, for the whole cluster (positive if flat is lower)": {"r²SCAN+rVV10": 0.71, "RPBE": 0.06, "PBEsol": 0.65}, "binding per atom, against lone adatoms": {"r²SCAN+rVV10": 2.29, "RPBE": 2.36, "PBEsol": 2.71}, "binding of the last atom, against a lone adatom": {"r²SCAN+rVV10": 2.8, "RPBE": 2.48, "PBEsol": 3.04}, "energy per atom over the bulk metal": {"r²SCAN+rVV10": 2.11, "RPBE": 2.0, "PBEsol": 2.12}, "binding per atom, against free atoms": {"r²SCAN+rVV10": 5.85, "RPBE": 5.05, "PBEsol": 6.67}, "binding against two clusters, of 4 and 2 atoms": {"r²SCAN+rVV10": 2.43, "RPBE": 2.36, "PBEsol": 2.72}, "binding against two clusters, of 3 and 3 atoms": {"r²SCAN+rVV10": 4.52, "RPBE": 4.42, "PBEsol": 5.0}}, "agreement_on_the_sign": {"heaped less flat, for the whole cluster (positive if flat is lower)": "all 3 methods agree", "binding per atom, against lone adatoms": "all 3 methods agree"}, "structures_in_r²SCAN+rVV10": {"surface_cell_ang": [[10.07, 0.0], [0.0, 10.07]], "flat": {"shape": "planar", "raised_atoms": 0, "distances_between_neighbours_ang": [2.3, 2.3, 2.33, 2.44, 2.44, 2.45, 2.45, 3.1, 3.1], "each_atom's_nearest_in_the_slab_ang": ["Cu 2.53, Cu 2.61, Cu 2.65, Cu 2.69", "Cu 2.56, Cu 2.56, Cu 2.74, Cu 2.74", "Cu 2.58, Cu 2.58, Cu 2.68, Cu 2.70", "Cu 2.53, Cu 2.61, Cu 2.65, Cu 2.69", "Cu 2.58, Cu 2.58, Cu 2.68, Cu 2.70", "Cu 2.50, Cu 2.50, Cu 2.71, Cu 2.71"], "heights_over_the_clean_slab's_highest_atom_but_H_ang": [1.91, 1.87, 1.93, 1.91, 1.93, 1.79], "largest_move_of_a_slab_atom_but_H_ang": 0.15, "bader_charge_e": 0.07, "atoms'_Hirshfeld_moments_muB": [-0.7, 0.2, 0.9, -0.7, 0.9, -0.3], "moment_of_the_cell_muB": 0.3, "work_function_eV": 4.8, "binding_within_the_cluster_lifted_off_and_frozen_eV": 19.44, "binding_of_that_frozen_cluster_to_the_slab_eV": 15.66, "distance_to_its_periodic_image_ang": 5.2, "atoms_from_its_middle_ang": ["Re -1.28 2.41 0.02", "Re -0.91 0.00 -0.02", "Re 1.03 2.41 0.04", "Re -1.28 -2.41 0.02", "Re 1.03 -2.41 0.04", "Re 1.42 0.00 -0.10"], "nearest_slab_atoms_ang": ["Cu 2.60 1.31 -1.87", "Cu 2.60 -1.31 -1.87", "Cu -2.55 1.24 -1.83", "Cu -2.55 -1.24 -1.83", "Cu 0.02 -1.27 -2.04", "Cu 0.02 1.27 -2.04", "Cu -0.04 -3.82 -1.84", "Cu -0.04 3.82 -1.84", "Cu -2.56 3.78 -1.80", "Cu -2.56 -3.78 -1.80", "Cu 2.45 -3.79 -1.76", "Cu 2.45 3.79 -1.76"]}, "heaped": {"shape": "three-dimensional", "raised_atoms": 2, "distances_between_neighbours_ang": [2.33, 2.38, 2.38, 2.38, 2.38, 2.47, 2.47, 2.48, 2.57, 2.93, 2.93], "each_atom's_nearest_in_the_slab_ang": ["Cu 2.54, Cu 2.58, Cu 2.59, Cu 2.66", "Cu 2.56, Cu 2.58, Cu 2.58, Cu 2.60", "Cu 4.01", "Cu 2.56, Cu 2.58, Cu 2.58, Cu 2.60", "Cu 2.54, Cu 2.58, Cu 2.59, Cu 2.66", "Cu 3.77"], "heights_over_the_clean_slab's_highest_atom_but_H_ang": [1.84, 1.81, 3.84, 1.81, 1.84, 3.75], "largest_move_of_a_slab_atom_but_H_ang": 0.15, "bader_charge_e": 0.37, "atoms'_Hirshfeld_moments_muB": [0.4, 0.1, 1.5, 0.1, 0.4, 0.1], "moment_of_the_cell_muB": 2.8, "work_function_eV": 4.22, "binding_within_the_cluster_lifted_off_and_frozen_eV": 21.75, "binding_of_that_frozen_cluster_to_the_slab_eV": 12.63, "distance_to_its_periodic_image_ang": 7.4, "atoms_from_its_middle_ang": ["Re -0.98 1.29 -0.64", "Re 1.40 -1.24 -0.67", "Re 0.74 0.00 1.35", "Re 1.40 1.24 -0.67", "Re -0.98 -1.29 -0.64", "Re -1.59 0.00 1.27"], "nearest_slab_atoms_ang": ["Cu -2.29 -2.56 -2.41", "Cu -2.29 2.56 -2.41", "Cu 0.26 2.63 -2.48", "Cu 0.26 -2.63 -2.48", "Cu 2.80 2.55 -2.40", "Cu 2.80 -2.55 -2.40", "Cu 0.25 0.00 -2.62", "Cu -2.33 0.00 -2.43", "Cu 2.86 0.00 -2.42"]}}, "lone_adatom": {"binding_against_the_free_atom_eV": {"r²SCAN+rVV10": 3.56, "RPBE": 2.68, "PBEsol": 3.95}, "in_r²SCAN+rVV10": {"each_atom's_nearest_in_the_slab_ang": ["Cu 2.48, Cu 2.49, Cu 2.49, Cu 2.49"], "heights_over_the_clean_slab's_highest_atom_but_H_ang": [1.73], "largest_move_of_a_slab_atom_but_H_ang": 0.07, "bader_charge_e": 0.06, "atoms'_Hirshfeld_moments_muB": [3.6], "moment_of_the_cell_muB": 4.1, "work_function_eV": 4.42}}, "free_atom's_unpaired_electrons": {"r²SCAN+rVV10": 5.0, "RPBE": 5.0, "PBEsol": 5.0}, "bulk_metal_cohesive_energy_eV": {"r²SCAN+rVV10": 7.96, "RPBE": 7.04, "PBEsol": 8.79}, "clean_slab_in_r²SCAN+rVV10": {"work_function_eV": 4.6}, "other_runs": "Those of the lone adatom, the clean slab and the other references are in this pair's record of two atoms, and each smaller cluster's in its own.", "run_times": ["search for a cluster's structures on the learned potential PET-MAD-S v1.6.0 (86 atoms): 594 s on 8 vCPUs (AMD EPYC).", "search for a cluster's structures on the learned potential PET-OMat-S v1.0.0 (86 atoms): 289 s on 8 vCPUs (Intel Xeon).", "r²SCAN+rVV10 points of a first look at a cluster (first steps chosen on PET-MAD-S v1.6.0, corrected to them), in the DFT code, 8 runs (86 atoms): 23 to 32 s each on one H100.", "r²SCAN+rVV10 points of a first look at a cluster (first steps chosen on PET-OMat-S v1.0.0, corrected to them), in the DFT code, 8 runs (86 atoms): 21 to 41 s each on one H100.", "r²SCAN+rVV10 points that relax a cluster (first steps chosen on PET-MAD-S v1.6.0, corrected to them), in the DFT code, 4 runs (86 atoms): 24 to 40 s each on one H100.", "r²SCAN+rVV10 points that relax a cluster (first steps chosen on PET-OMat-S v1.0.0, corrected to them), in the DFT code, 2 runs (86 atoms): 27 to 39 s each on one H100.", "r²SCAN+rVV10 points that relax a cluster, with the search for lower states (first steps chosen on PET-MAD-S v1.6.0, corrected to them), in the DFT code, 2 runs (86 atoms): 56 to 84 s each on one H100.", "RPBE points that relax a cluster, with the search for lower states (first steps chosen on PET-MAD-S v1.6.0, corrected to them), in the DFT code, 2 runs (86 atoms): 49 to 89 s each on one H100.", "PBEsol points that relax a cluster, with the search for lower states (first steps chosen on PET-MAD-S v1.6.0, corrected to them), in the DFT code, 2 runs (86 atoms): 37 to 85 s each on one H100.", "r²SCAN+rVV10 single points of a cluster lifted off its slab, with the search for lower states, in the DFT code, 2 runs (6 atoms): 23 to 26 s each on one H100."]}